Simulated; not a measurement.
{"material": "P6₃/mmc Hf(10-11) on Cmce LaOS(201)", "family": "metals on semiconductors and insulators", "design": {"substrate": "LaOS", "film": "Hf", "fit": 1}, "method": "One abrupt interface between two stoichiometric slabs in vacuum, at 0 K, with the film strained to the substrate. Indices are on the axes of each space group's standard setting. Each crystal was relaxed beforehand in r²SCAN+rVV10 in VASP. The learned potential PET-MAD ranked its faces and endings, and with D3 chose the arrangement, and but for magnetic metals and some other magnets set the film's thinning and inner displacements and each slab's far face, which DFT holds as they are. r²SCAN+rVV10 in our DFT code (PAW, 480 eV, dipole correction) relaxed up to 6 Å on each side of the interface, and the same atoms of each slab alone, for up to three pairs of endings. The values are those of the pair with the highest work of separation less the cost of its two cuts, which is the potential's less what the bare slabs gain in DFT. Band edges are those of the unstrained bulk crystals in HSE06, plus any spin–orbit shift from r²SCAN in VASP, lined up by the atoms' potentials in each slab's middle, and followed to the interface along any field there.", "check_against_measurements": {"summary": "The barriers were compared with published measurements on 249 pairs, whatever face was measured and with a pair's two barriers related by its measured gap, and were 0.45 eV off for electrons and 0.53 for holes (root mean square), with the largest misses on wide gaps. Their differences between two substrates under one metal beat predicting none, though for electrons only narrowly without the gaps of over 5 eV, but those between two metals on one substrate didn't: they were 0.44 eV off against 0.38, though 70% of those measured at 0.2 eV or more had the right sign. The works were compared with those of 62 pairs, mostly from liquid drops on ceramics or glass and then raised by 28% (the median by which the solid metals' calculated surface energies exceed their liquids' measured surface tensions), and were 0.76 J/m² too high on average, most of all on nitrides, SiC and diamond, and their differences were worse than predicting none (1.04 against 0.54 J/m²). The dipole is unchecked. Where two metals' barriers were calculated to differ by 0.65 eV or more, the measured difference was typically a third of that, so a ranking of metals is the calculation's, and may not hold in real contacts. The 25 electron barriers that were calculated at 0.6 eV or less, with 1.5 eV or more for holes, were 0.5 eV too low on average. About a fifth of the library was added after this comparison: most of its magnets, ordered alloys and semimetals, every crystal of over 24 atoms, and those with Pr, Nd or a noble gas. Eleven electron barriers with those metals, seven of them Cr's, were then 0.77 eV off, or 0.43 without Cr on BN, which was 2.2 eV too low. Three more were stopped unfinished.", "properties": {"electron barrier": {"bar": "missed, with an error in a change of substrate of 0.63 eV, against a bar of 0.40 and 1.31 for predicting no change", "least_change_taken_as_resolved": "0.65 eV"}, "hole barrier": {"bar": "missed, with an error in a change of substrate of 0.80 eV, against a bar of 0.40 and 1.71 for predicting no change", "least_change_taken_as_resolved": "0.8 eV"}}, "failed": {"a barrier's change between two metals on one substrate": "an error of 0.44 eV, against a bar of 0.40 and 0.38 for predicting no change", "work of separation": "an error in a change of 1.04 J/m², against a bar of 0.45 and 0.54 for predicting no change"}}, "known_limit": "Against measurements of liquid metals on crystals with a gap, this method's works of separation did worse than predicting no change. They are those of ideal, clean faces, and can be many times the measured ones, above all on diamond, SiC and nitrides. Our DFT code often warns that a k-mesh, which is shifted off Γ, lacks the crystal's symmetry. For 107 bulk crystals with that warning, the HSE06 gaps were within 0.1 eV of VASP's. Its effect on the slabs is untested.", "warnings": ["Nothing tests how far the two crystals would react in time, or whether this interface could be grown. Other faces, endings or oxygen contents can give very different values."], "caution": "Some of these results are doubtful; see the notes after them.", "substrate": {"formula": "LaOS", "space_group": "Cmce", "lattice_lengths_A": [13.189, 5.927, 5.923], "face": "(201)", "cells_in_the_ending": 1, "outer_planes_before_relaxing": "O, LaS at 0.4 Å, LaS at 1.8 Å, O₂ at 2.2 Å (the cut goes through a plane of O₂, and leaves it partly filled, with O)", "on_the_relaxed_bare_face": "each element's outermost atom lies at a depth of 0.0 Å for S, 0.1 Å for O and 0.4 Å for La", "hse06_gap_eV": 2.51, "r2scan_rvv10_gap_without_spin_orbit_coupling_eV": 1.82, "spin_orbit_coupling_included": true, "bare_ionisation_energy_eV": 4.65, "bare_electron_affinity_eV": 2.13}, "film": {"formula": "Hf", "space_group": "P6_3/mmc", "lattice_lengths_A": [3.183, 3.183, 5.022], "face": "(10-11)", "cells_in_the_ending": 1, "outer_planes_before_relaxing": "Hf, Hf at 0.4 Å, Hf at 2.4 Å, Hf at 2.8 Å", "note": "The lattice lengths are the unstrained crystal's, and the bare levels the strained film's.", "bare_work_function_eV": 4.17}, "fit": "3 cells of Hf(10-11) on 1 of LaOS(201), with [2-1-1-3] along [010], in 52.5 Å² and 84 atoms; the film is strained by +0.9% and −4.8% in the plane and +1.4% along its normal", "values": {"electron_barrier_eV": 0.71, "hole_barrier_eV": 1.8, "work_of_separation_J_per_m2": 3.63, "shortest_distance_across_A": 2.09, "interface_dipole_eV": 1.33}, "standard_errors": {}, "definitions": {"electron_barrier_eV": "The substrate's conduction edge less the Fermi level.", "hole_barrier_eV": "The Fermi level less the substrate's valence edge.", "work_of_separation_J_per_m2": "The energy to part the interface into two relaxed slabs, with the film still strained.", "shortest_distance_across_A": "The shortest distance between an atom of the substrate and one of the film.", "interface_dipole_eV": "How far joining raises the film's levels against the substrate's, from where a common vacuum level puts them."}, "search": ["the learned potential PET-MAD, with D3's dispersion, relaxed 32 placings, and has a work of separation of 2.99 J/m² for this one", "LaOS ends, before relaxing and in one cell of its face, in O, LaS at 0.4 Å, LaS at 1.8 Å, O₂ at 2.2 Å (the cut goes through a plane of O₂, and leaves it partly filled, with O)", "Hf ends, before relaxing and in one cell of its face, in Hf, Hf at 0.4 Å, Hf at 2.4 Å, Hf at 2.8 Å"], "other_endings": [], "bonding": "shortest distance across 2.09 Å (Hf–O, the film's atom first); contacts within 1.17 times their covalent radii and 0.7 Å of both atoms' shortest: Hf–O 5.7 per nm² at 2.09–2.17 Å, Hf–S 15.2 per nm² at 2.51–2.76 Å", "structure": {"cell_A": [[5.927, 0.0, 0.0], [-2.964, 8.864, 0.0], [0.0, 0.0, 44.8]], "symbols": "O La S S La O O La S S La O O La S S La O O La S S La O O La S S La O O La S S La O O La S S La O O La S S La O O La S S La O Hf Hf Hf Hf Hf Hf Hf Hf Hf Hf Hf Hf Hf Hf Hf Hf Hf Hf Hf Hf Hf Hf Hf Hf Hf Hf Hf Hf Hf Hf", "substrate_atoms": 54, "positions_from_the_learned_potential_A": [[1.78, 4.88, 6.66], [0.29, 3.35, 7.06], [4.67, 0.84, 6.57], [0.14, 0.54, 8.09], [2.88, 5.38, 8.45], [1.63, 3.46, 8.95], [4.57, 3.62, 8.69], [3.19, 1.59, 9.12], [0.79, 7.49, 9.33], [-0.76, 6.52, 10.4], [0.09, 3.4, 10.73], [1.58, 1.47, 10.96], [4.52, 1.61, 11.05], [2.97, 8.54, 11.31], [2.23, 5.52, 11.53], [3.7, 4.49, 12.64], [2.96, 1.43, 12.88], [-1.51, 8.43, 13.19], [1.45, 8.43, 13.19], [-0.0, 6.57, 13.51], [0.74, 3.5, 13.74], [-0.74, 2.51, 14.84], [2.96, 8.31, 15.08], [-1.45, 6.45, 15.39], [1.51, 6.45, 15.39], [2.96, 4.59, 15.71], [2.22, 1.52, 15.95], [3.7, 0.53, 17.05], [-0.0, 6.34, 17.28], [4.41, 4.47, 17.6], [1.45, 4.47, 17.6], [-0.0, 2.61, 17.91], [-2.22, 8.41, 18.15], [2.22, 7.42, 19.25], [2.96, 4.36, 19.48], [4.48, 2.49, 19.8], [1.51, 2.49, 19.8], [2.96, 0.63, 20.12], [-0.74, 6.43, 20.35], [0.71, 5.41, 21.52], [0.02, 2.41, 21.63], [4.43, 0.54, 22.07], [1.46, 0.52, 22.02], [2.94, 7.48, 22.18], [3.67, 4.27, 22.74], [2.07, 3.39, 23.85], [2.93, 0.43, 23.84], [1.48, 7.35, 24.22], [-1.41, 7.35, 24.0], [-0.01, 5.49, 24.49], [-0.9, 3.15, 26.27], [1.69, 0.88, 26.66], [3.08, 7.47, 25.84], [-0.62, 6.45, 26.64], [0.94, 1.03, 38.23], [3.93, 0.32, 37.88], [2.62, 2.18, 35.93], [-0.37, 1.47, 35.48], [3.37, 0.41, 33.4], [1.34, 2.61, 33.03], [5.08, 1.58, 30.93], [2.1, 0.85, 30.62], [0.8, 2.66, 28.38], [3.74, 1.91, 28.08], [1.93, 3.99, 38.23], [-1.0, 3.27, 37.88], [3.61, 5.13, 35.93], [0.62, 4.42, 35.48], [4.35, 3.36, 33.4], [2.33, 5.56, 33.03], [0.12, 4.45, 30.89], [3.06, 3.73, 30.48], [1.82, 5.67, 28.7], [-1.29, 4.99, 28.0], [2.92, 6.94, 38.23], [-0.02, 6.23, 37.88], [-1.33, 8.09, 35.93], [1.61, 7.38, 35.48], [-0.59, 6.31, 33.4], [-2.61, 8.52, 33.03], [1.12, 7.45, 31.02], [-1.84, 6.69, 30.55], [2.79, 8.61, 28.74], [-0.17, 7.87, 28.14]], "relaxed_positions_A": [[1.78, 4.88, 6.66], [0.29, 3.35, 7.06], [4.67, 0.84, 6.57], [0.14, 0.54, 8.09], [2.88, 5.38, 8.45], [1.63, 3.46, 8.95], [4.57, 3.62, 8.69], [3.19, 1.59, 9.12], [0.79, 7.49, 9.33], [-0.76, 6.52, 10.4], [0.09, 3.4, 10.73], [1.58, 1.47, 10.96], [4.52, 1.61, 11.05], [2.97, 8.54, 11.31], [2.23, 5.52, 11.53], [3.7, 4.49, 12.64], [2.96, 1.43, 12.88], [-1.51, 8.43, 13.19], [1.45, 8.43, 13.19], [0.0, 6.57, 13.51], [0.74, 3.5, 13.74], [-0.74, 2.51, 14.84], [2.96, 8.31, 15.08], [-1.45, 6.45, 15.39], [1.51, 6.45, 15.39], [2.96, 4.59, 15.71], [2.22, 1.52, 15.95], [3.7, 0.53, 17.05], [0.0, 6.34, 17.28], [4.41, 4.47, 17.6], [1.45, 4.47, 17.6], [0.0, 2.61, 17.91], [-2.22, 8.41, 18.15], [2.22, 7.42, 19.25], [2.96, 4.36, 19.48], [4.48, 2.49, 19.8], [1.51, 2.49, 19.8], [2.96, 0.63, 20.12], [-0.74, 6.43, 20.35], [0.79, 5.43, 21.44], [-0.05, 2.41, 21.68], [4.4, 0.51, 21.98], [1.45, 0.55, 21.98], [2.93, 7.5, 22.25], [3.46, 4.25, 22.74], [-0.16, 1.77, 24.75], [2.94, 0.61, 23.83], [1.35, 7.4, 24.16], [-1.46, 7.45, 24.15], [-0.15, 5.57, 24.28], [1.1, 4.26, 26.57], [2.99, 1.32, 26.86], [2.89, 7.94, 25.82], [1.49, 7.04, 27.57], [2.18, 1.8, 38.51], [5.17, 1.08, 38.16], [3.86, 2.94, 36.21], [0.87, 2.23, 35.76], [4.61, 1.17, 33.68], [2.58, 3.37, 33.31], [6.19, 2.34, 30.6], [3.22, 1.55, 31.0], [2.45, 3.37, 28.61], [5.39, 2.5, 27.29], [3.17, 4.75, 38.51], [0.24, 4.04, 38.16], [4.85, 5.9, 36.21], [1.86, 5.19, 35.76], [5.59, 4.12, 33.68], [3.57, 6.33, 33.31], [1.47, 5.17, 31.12], [4.38, 4.57, 30.87], [3.1, 6.42, 28.88], [0.09, 5.71, 28.42], [4.16, 7.71, 38.51], [1.22, 6.99, 38.16], [-0.09, 8.85, 36.21], [2.85, 8.14, 35.76], [0.65, 7.08, 33.68], [-1.37, 9.28, 33.31], [2.47, 8.24, 31.28], [-0.52, 7.42, 30.89], [4.18, 9.24, 28.76], [1.23, 8.8, 28.66]], "largest_force_eV_per_A": 0.067}, "notes_on_the_results": {"warnings": ["LaOS's bare levels, and so the dipole, are those of its partly filled plane, and may be far from a real surface's. So may the line-up, where the crystals hardly bond.", "The joined cell has rearranged, moving an atom of O in LaOS by 3.6 Å, and another search could end elsewhere.", "The crystals have begun to react or mix, and the values include that. These atoms have lost at least half of their shortest bonds to their own crystal, and are bonded to the other: 3 S of LaOS (from S to Hf) and 1 O of LaOS (from La to Hf)."]}, "run_times": ["structure search with the learned potential PET-MAD and D3 (84 atoms): 173 s on 16 vCPUs (AMD EPYC).", "r²SCAN+rVV10 potentials and edges of a bulk crystal in our DFT code (12 atoms): 8 s on 16 vCPUs (AMD EPYC).", "HSE06 band edges of a bulk crystal in our DFT code (12 atoms): 12 s on 16 vCPUs (AMD EPYC).", "r²SCAN+rVV10 relaxation of a slab in our DFT code, 4 runs (30 to 84 atoms): 80 to 1,252 s each on 16 vCPUs (AMD EPYC, Intel Xeon).", "r²SCAN+rVV10 single point of a slab in our DFT code, 3 runs (30 to 84 atoms): 71 to 305 s each on 16 vCPUs (AMD EPYC, Intel Xeon)."]}